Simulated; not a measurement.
{"series": "Ordered monolayers: R = butyl; bare Re(0001); 3.81 molecules per nm²", "what_changes": "the head", "about": "These values are gathered from the members' own records, and the series may have further members that aren't given here. A pair of members is compared in the methods that have both. The methods disagree on it if two put it in opposite orders, each by more than any stated margin, and it's otherwise too close to tell if one is within that margin. Signs are counted likewise. A percentage is null where the mean size is within the margin. Agreement between methods doesn't show that they're right.", "quantities": [{"quantity": "the energy of the equation, per molecule, in eV", "methods_and_checks": ["Plane-wave PAW DFT in VASP 6.6.1, at 0 K with no vibrations. rev-vdW-DF2 relaxed the structures, and r²SCAN+rVV10, optB88-vdW and BEEF-vdW are single points on those. These calculations missed our marks against measured monolayers, as their changes of work function are off by 69 to 87%, mostly too negative, and their energies are unchecked. A second, harder search of 55 random layers found a packing over 0.1 eV lower for 3 of them, by up to 0.3 eV (16%). It moved their changes of work function, which depend strongly on the packing, by about 0.14 eV (12%) on average, and by up to 1.6 eV."], "members": [{"member": "R–COOH → RCOO* + ½ H₂", "rev-vdW-DF2": -1.73, "r²SCAN+rVV10": -1.91, "optB88-vdW": -1.94, "BEEF-vdW": -1.26}, {"member": "R–NH₂ → RNH₂*", "rev-vdW-DF2": -1.34, "r²SCAN+rVV10": -1.44, "optB88-vdW": -1.43, "BEEF-vdW": -0.89}, {"member": "R–PO(OH)₂ → RPO₃H* + ½ H₂", "rev-vdW-DF2": -2.51, "r²SCAN+rVV10": -2.75, "optB88-vdW": -2.67, "BEEF-vdW": -1.95}, {"member": "R–SH → RS* + ½ H₂", "rev-vdW-DF2": -2.38, "r²SCAN+rVV10": -2.56, "optB88-vdW": -2.38, "BEEF-vdW": -1.89}], "agreement": {"margin": 0.1, "all methods": {"on_each_member's_sign": {"agree": 4, "disagree": 0}, "on_each_pair's_order": {"agree": 5, "disagree": 0, "too_close_to_tell": 1}}, "r²SCAN+rVV10 against rev-vdW-DF2": {"on_each_member's_sign": {"agree": 4, "disagree": 0}, "on_each_pair's_order": {"agree": 6, "disagree": 0}, "mean_difference": -0.175, "mean_absolute_difference_as_percent_of_the_mean_size": 8.8, "mean_absolute_difference_in_changes_between_members_as_percent_of_their_mean_size": 10.1}, "optB88-vdW against rev-vdW-DF2": {"on_each_member's_sign": {"agree": 4, "disagree": 0}, "on_each_pair's_order": {"agree": 6, "disagree": 0}, "mean_difference": -0.115, "mean_absolute_difference_as_percent_of_the_mean_size": 5.8, "mean_absolute_difference_in_changes_between_members_as_percent_of_their_mean_size": 16.8}, "BEEF-vdW against rev-vdW-DF2": {"on_each_member's_sign": {"agree": 4, "disagree": 0}, "on_each_pair's_order": {"agree": 5, "disagree": 0, "too_close_to_tell": 1}, "mean_difference": 0.492, "mean_absolute_difference_as_percent_of_the_mean_size": 24.7, "mean_absolute_difference_in_changes_between_members_as_percent_of_their_mean_size": 8.4}}}, {"quantity": "the change of work function, in eV", "methods_and_checks": ["Plane-wave PAW DFT in VASP 6.6.1, at 0 K with no vibrations. rev-vdW-DF2 relaxed the structures, and r²SCAN+rVV10, optB88-vdW and BEEF-vdW are single points on those. These calculations missed our marks against measured monolayers, as their changes of work function are off by 69 to 87%, mostly too negative, and their energies are unchecked. A second, harder search of 55 random layers found a packing over 0.1 eV lower for 3 of them, by up to 0.3 eV (16%). It moved their changes of work function, which depend strongly on the packing, by about 0.14 eV (12%) on average, and by up to 1.6 eV."], "members": [{"member": "R–COOH → RCOO* + ½ H₂", "rev-vdW-DF2": -1.42, "r²SCAN+rVV10": -1.52, "optB88-vdW": -1.36, "BEEF-vdW": -1.31}, {"member": "R–NH₂ → RNH₂*", "rev-vdW-DF2": -2.68, "r²SCAN+rVV10": -2.79, "optB88-vdW": -2.67, "BEEF-vdW": -2.63}, {"member": "R–PO(OH)₂ → RPO₃H* + ½ H₂", "rev-vdW-DF2": -2.53, "r²SCAN+rVV10": -2.56, "optB88-vdW": -2.47, "BEEF-vdW": -2.37}, {"member": "R–SH → RS* + ½ H₂", "rev-vdW-DF2": -1.69, "r²SCAN+rVV10": -1.75, "optB88-vdW": -1.62, "BEEF-vdW": -1.54}], "agreement": {"margin": 0.3, "all methods": {"on_each_member's_sign": {"agree": 4, "disagree": 0}, "on_each_pair's_order": {"agree": 4, "disagree": 0, "too_close_to_tell": 2}}, "r²SCAN+rVV10 against rev-vdW-DF2": {"on_each_member's_sign": {"agree": 4, "disagree": 0}, "on_each_pair's_order": {"agree": 4, "disagree": 0, "too_close_to_tell": 2}, "mean_difference": -0.075, "mean_absolute_difference_as_percent_of_the_mean_size": 3.6, "mean_absolute_difference_in_changes_between_members_as_percent_of_their_mean_size": 6.1}, "optB88-vdW against rev-vdW-DF2": {"on_each_member's_sign": {"agree": 4, "disagree": 0}, "on_each_pair's_order": {"agree": 4, "disagree": 0, "too_close_to_tell": 2}, "mean_difference": 0.05, "mean_absolute_difference_as_percent_of_the_mean_size": 2.4, "mean_absolute_difference_in_changes_between_members_as_percent_of_their_mean_size": 3.9}, "BEEF-vdW against rev-vdW-DF2": {"on_each_member's_sign": {"agree": 4, "disagree": 0}, "on_each_pair's_order": {"agree": 4, "disagree": 0, "too_close_to_tell": 2}, "mean_difference": 0.117, "mean_absolute_difference_as_percent_of_the_mean_size": 5.6, "mean_absolute_difference_in_changes_between_members_as_percent_of_their_mean_size": 8.0}}}]}